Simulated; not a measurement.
{"material": "amorphous As₉Si₇Se₈₄", "family": "chalcogenide glasses", "design": {"Ge": 0, "As": 9, "Sb": 0, "Si": 7, "Ga": 0, "chalcogens": {"Se": 100}}, "nominal_atomic_percent": {"As": 9, "Si": 7, "Se": 84.0}, "method": "One small cell of this glass, which a learned potential quenched from the melt. r²SCAN-D3 in the DFT code relaxed the atoms without spin, in a cell whose volume the potential had set, and HSE06 was run on the result. A gap lies between a cell's highest filled and lowest empty levels at Γ. The gap without tail states leaves about four orbitals per hundred atoms out of each band. The formation energy is from the elements' crystals, with no correction. The quench is many orders of magnitude faster than any real melt's, and the glass has no hydrogen or pores, so a deposited film may be denser or lighter. This composition may crystallise or unmix when it is really melted. In tests r²SCAN-D3 lowered the potential's resting cells by 20 to 75 meV/atom, so the potential's structures are approximate.", "check_against_measurements": "None of these values has been checked against measurements.", "atoms_in_the_cell": {"As": 8, "Se": 67, "Si": 5}, "shows_crystalline_order": false, "formation_energy_ev_per_atom": -0.043, "r2scan_gap_ev": 1.092, "r2scan_gap_without_tail_states_ev": 1.762, "hse06_gap_ev": 1.693, "hse06_gap_without_tail_states_ev": 2.393, "relaxation": {"converged": true, "steps": 54, "energy_change_ev": -4.575, "largest_force_left_ev_per_angstrom": 0.048}, "structure_from_the_learned_potential": {"cubic_cell_side_angstrom": 13.648, "positions_angstrom": {"As": [[1.879, 4.829, 8.563], [10.78, 6.341, 4.089], [6.712, 3.607, 4.933], [6.186, 6.179, 7.621], [8.72, 5.324, 13.239], [9.941, 9.908, 5.782], [10.492, 1.103, 11.946], [4.762, 2.53, 8.245]], "Se": [[0.118, 2.218, 10.408], [3.442, 11.337, 9.594], [12.236, 9.562, 12.055], [11.937, 0.908, 0.218], [8.091, 6.795, 6.23], [1.99, 7.211, 8.936], [5.144, 8.163, 13.425], [11.071, 2.672, 8.569], [7.743, 7.371, 10.804], [0.402, 9.545, 1.665], [4.558, 6.395, 5.854], [9.99, 12.377, 11.758], [5.345, 11.911, 3.408], [13.524, 12.094, 8.869], [11.69, 11.577, 5.82], [8.031, 8.749, 3.05], [7.579, 5.047, 11.121], [8.656, 2.004, 13.284], [9.766, 5.842, 7.574], [1.991, 10.1, 13.622], [11.988, 10.073, 0.676], [3.428, 3.193, 1.266], [3.327, 13.252, 6.697], [1.825, 0.465, 13.225], [1.368, 4.115, 1.901], [10.913, 4.611, 12.483], [4.336, 4.13, 5.253], [0.323, 6.111, 5.761], [12.953, 7.391, 4.027], [2.584, 1.593, 7.7], [4.184, 4.712, 13.271], [1.337, 9.752, 6.274], [6.604, 3.551, 2.516], [0.501, 2.271, 3.111], [1.745, 13.046, 4.968], [7.515, 0.548, 9.614], [6.586, 5.938, 2.327], [6.169, 0.51, 3.147], [2.889, 6.828, 2.463], [12.481, 2.871, 6.683], [12.179, 6.156, 0.092], [5.82, 8.409, 8.48], [9.936, 7.636, 2.205], [5.257, 9.422, 6.443], [0.498, 4.538, 10.552], [11.432, 1.419, 5.162], [8.95, 10.8, 3.776], [13.161, 7.394, 11.972], [9.049, 3.614, 7.802], [11.325, 4.372, 2.769], [7.057, 0.246, 13.365], [13.427, 13.022, 12.909], [6.498, 1.226, 5.36], [5.269, 1.108, 10.156], [3.815, 8.936, 3.21], [8.902, 7.707, 12.842], [8.552, 10.895, 7.561], [6.738, 10.829, 11.14], [4.516, 11.44, 11.737], [2.227, 1.366, 11.086], [12.204, 8.538, 8.087], [9.983, 2.849, 3.981], [6.542, 11.441, 6.523], [1.27, 10.747, 10.242], [4.032, 4.408, 9.585], [5.093, 11.63, 1.056], [2.496, 1.107, 3.515]], "Si": [[7.784, 12.84, 11.456], [4.676, 6.368, 1.107], [0.573, 7.833, 7.264], [13.067, 10.496, 7.28], [3.97, 9.641, 1.061]]}}, "structure_relaxed_by_dft": {"cubic_cell_side_angstrom": 13.648, "positions_angstrom": {"As": [[1.861, 4.518, 8.311], [10.892, 5.824, 4.421], [6.827, 3.795, 4.252], [6.375, 6.593, 7.742], [8.85, 5.773, 12.824], [10.532, 9.817, 5.721], [10.606, 0.808, 12.231], [4.75, 2.159, 8.153]], "Se": [[13.612, 1.939, 10.279], [3.226, 10.747, 9.85], [11.545, 9.035, 12.088], [11.556, 0.538, 0.773], [8.637, 6.78, 6.835], [2.09, 6.83, 8.957], [5.372, 8.866, 0.576], [10.539, 1.809, 8.139], [6.333, 6.964, 11.166], [0.27, 8.886, 1.331], [5.138, 6.659, 5.67], [9.731, 12.213, 11.786], [6.238, 11.991, 3.16], [13.508, 12.085, 8.975], [12.35, 11.42, 5.542], [8.204, 8.465, 3.782], [7.097, 4.716, 11.516], [8.662, 2.043, 13.066], [9.64, 5.482, 8.478], [1.917, 10.191, 0.075], [11.96, 9.861, 0.758], [2.554, 4.036, 13.499], [3.077, 13.177, 6.212], [1.548, 0.732, 13.545], [0.942, 4.133, 1.539], [10.638, 4.56, 11.767], [4.871, 4.336, 5.563], [0.554, 6.13, 5.745], [12.791, 7.282, 4.231], [2.603, 1.014, 7.975], [3.187, 6.238, 12.954], [1.799, 9.672, 6.789], [6.016, 3.511, 1.977], [2.259, 3.864, 3.49], [1.809, 0.232, 4.393], [7.56, 0.491, 9.712], [6.328, 5.839, 1.66], [7.471, 0.281, 3.115], [2.812, 7.228, 2.844], [12.21, 1.983, 6.483], [12.266, 5.564, 13.151], [5.787, 8.818, 8.393], [9.652, 6.981, 2.691], [5.857, 10.031, 6.363], [0.388, 4.232, 10.202], [11.304, 0.952, 4.602], [9.279, 10.562, 3.835], [13.076, 7.355, 11.852], [8.892, 3.358, 7.644], [11.505, 4.181, 2.74], [7.021, 0.388, 13.443], [13.447, 12.855, 0.299], [6.852, 1.515, 5.071], [5.573, 1.619, 10.332], [3.33, 9.427, 3.577], [8.571, 7.817, 11.493], [9.286, 10.706, 7.678], [6.302, 10.937, 11.688], [4.142, 11.89, 11.789], [1.819, 0.817, 11.215], [12.382, 8.563, 8.088], [9.987, 2.611, 3.586], [7.389, 11.749, 6.929], [0.995, 10.622, 10.451], [3.962, 4.057, 9.388], [4.388, 12.359, 1.611], [3.193, 1.743, 3.216]], "Si": [[7.565, 12.851, 11.571], [4.366, 6.908, 1.151], [0.747, 7.739, 7.363], [13.387, 10.5, 7.344], [3.724, 10.191, 1.477]]}}, "run_times": ["a learned potential's quench at 0.5 K/ps in LAMMPS, 4 melts to a run, 4 runs (400 atoms): 3,691 to 4,980 s each on 4 vCPUs (AMD EPYC, Intel Xeon).", "a learned potential's quench of 6 small cells in LAMMPS (81 atoms): 242 s on 4 vCPUs (AMD EPYC).", "r²SCAN-D3 relaxation, 6 runs (78 to 83 atoms): 701 to 1,202 s each on 16 vCPUs (Intel Xeon).", "r²SCAN-D3 single point, 6 runs (78 to 83 atoms): 10 to 21 s each on 16 vCPUs (AMD EPYC, Intel Xeon).", "HSE06 single point, 6 runs (78 to 83 atoms): 28 to 62 s each on 16 vCPUs (AMD EPYC, Intel Xeon)."]}